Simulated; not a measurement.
{"title": "Diffusion of Mo through Ni₂Si, as an interstitial", "series": ["Guests in Ni₂Si, between the sites", "Mo in silicides, between the sites"], "method": "Plane-wave PAW DFT in our DFT code, in a neutral periodic cell of the ideal crystal, of fixed size, at 0 K, with no zero-point energy or spin–orbit coupling. The learned potential PET-OMat-S 1.0 proposed starting structures, and gives none of the values. r²SCAN relaxed them with quicker settings: a 2×2×2 k-mesh, a smearing of 0.2 eV, coarser grids, larger cores for a host's late metals, and plane waves that fade out around 390 eV. r²SCAN's energies are single points at those structures, on a 7×7×6 mesh (interpolated from a coarser one) with that cutoff at 510 eV and a search for lower electronic and magnetic states, and are extrapolated from a smearing of 0.1 eV to none. PBEsol, RPBE and optB86b-vdW gave single points on the coarse mesh, with spin only where r²SCAN has moments and with those structures stretched to each one's own lattice, and take r²SCAN's correction for the mesh.", "search": "The potential found 37 forms and tried 162 paths between them. r²SCAN then made 39 relaxations, screened the saddles that could matter by single points, and made 27 climbing-image elastic bands, from bent starts. No saddle's vibrations were calculated. The search lets the guest push out a host atom that stays near, but adds no other defect to the ideal crystal. This is diffusion through the perfect lattice, while in a real film grain boundaries are often much faster.", "definitions": "The migration barrier is the highest saddle of the lowest path found on which the guest can travel without end, over the defect's lowest form. The highest saddle over the guest's own element is the solution energy plus the barrier. The guest comes from body-centred cubic Mo. A relaxation volume is by how much the defect would swell the crystal at a fixed shape (which the bulk modulus also assumes), and directions are on the conventional cell's three axes.", "known_errors": "Interstitials' barriers in compounds haven't been checked against measurements. In tests, a final mesh 1.6 times as dense moved 9 barriers by 0.01 eV on average (0.4% of their size, and 0.03 eV at most), and 21 vacancies' formation energies by 0.03 eV on average (1.4% of their size, and 0.13 eV at most). Cells of twice the size moved 14 barriers by 0.09 eV on average (3.0% of their size, and 0.39 eV at most), and 12 vacancies' formation energies by 0.07 eV on average (2.3% of their size, and 0.29 eV at most). VASP in our DFT code's place moved 7 barriers by 0.01 eV on average (0.3% of their size, and 0.02 eV at most), and 4 vacancies' formation energies by 0.01 eV on average (0.3% of their size, and 0.02 eV at most). The search can miss a lower path or form. Of 53 routes that a test searched again, twice as hard and with other potentials, 4 ended with a saddle or a resting form over 0.1 eV lower, and 2 with one that much higher, by up to 23% of the barrier. ", "doubts": ["Some of these results are doubtful; see the notes after them."], "host": {"name": "Ni₂Si", "structure": "Co₂Si type", "space_group": "Pnma (62)", "r²SCAN lattice constants, Å": [4.93, 3.698, 7.01], "r²SCAN bulk modulus, GPa": 219, "supercell": "96 sites, at least 10.19 Å from their images", "formation energy, eV per atom": {"r²SCAN": -0.53, "PBEsol": -0.62, "RPBE": -0.51, "optB86b-vdW": -0.54}, "r²SCAN mean Bader charges, e": {"Ni": -0.28, "Si": 0.56}, "r²SCAN chemical potentials, in eV from the pure elements'": {"Ni-rich": {"Ni": 0.0, "Si": -1.58}, "Si-rich": {"Ni": -0.79, "Si": 0.0}}}, "values": {"migration barrier, eV": {"r²SCAN": 2.04, "PBEsol": 1.92, "RPBE": 1.86, "optB86b-vdW": 1.92}, "solution energy, eV": {"r²SCAN": 3.89, "PBEsol": 4.04, "RPBE": 3.37, "optB86b-vdW": 3.62}, "highest saddle over the guest's own element, eV": {"r²SCAN": 5.93, "PBEsol": 5.96, "RPBE": 5.23, "optB86b-vdW": 5.54}, "directions": "That barrier is for travel along [0 1 0] or any equivalent.", "migration barrier in all three dimensions, eV": {"r²SCAN": 2.36, "PBEsol": 2.21, "RPBE": 2.16, "optB86b-vdW": 2.21}, "agreement": "r²SCAN, PBEsol, RPBE and optB86b-vdW put the migration barrier from 1.86 to 2.04 eV, a spread of 9% of r²SCAN's value."}, "rates": {"about": "Each is log₁₀ of a rate in s⁻¹, as ν exp(−E/kT) with that functional's energy. ν is 4.6 THz, the frequency in a sine-shaped well of the limiting hop's r²SCAN height, length and mass. That leaves out the entropy and the number of equivalent hops, which can add two or more decades, and an error of 0.1 eV is 0.75 decades at 400 °C.", "one interstitial's passages over the highest saddle": {"100 °C": {"r²SCAN": -14.9, "PBEsol": -13.3, "RPBE": -12.5, "optB86b-vdW": -13.3}, "400 °C": {"r²SCAN": -2.6, "PBEsol": -1.7, "RPBE": -1.3, "optB86b-vdW": -1.7}, "800 °C": {"r²SCAN": 3.1, "PBEsol": 3.6, "RPBE": 3.9, "optB86b-vdW": 3.6}}}, "the lowest form, in r²SCAN": {"form": "The guest is on a site of Ni, 0.11 Å from its centre. Empty or shared site: Ni (3.7 Å from the guest). An atom of Ni (2.7 Å from the guest) lies off the sites, 2.07 Å from an atom of Si. An atom of Ni (4.7 Å from the guest) lies off the sites, 2.04 Å from an atom of Si.", "guest's nearest atoms' distances, Å": {"Si": [2.43, 2.48, 2.5, 2.6, 2.61], "Ni": [2.63, 2.64, 2.66, 2.66, 2.67, 2.72, 2.76, 2.79, 2.83]}, "guest's Bader charge, e": 0.54, "guest's Bader volume, Å³": 13.2, "guest's moment, μB": 0.0, "relaxation volume, Å³": 24.9, "atoms around the guest (x y z from it, Å)": "Si -1.44 -1.89 -0.47; Si 1.01 -0.02 -2.27; Si -1.76 1.70 -0.50; Si 1.34 1.74 1.38; Si 1.20 -1.89 1.34; Ni 1.52 -1.91 -0.96; Ni 2.55 -0.11 0.67; Ni 0.03 2.66 -0.11; Ni -2.53 -0.10 0.81; Ni 0.66 -0.05 2.59; Ni 1.82 1.72 -1.07; Ni -2.11 -0.08 -1.77; Ni -1.15 1.77 1.82; Ni -1.06 -1.88 1.83; Ni -0.44 1.79 -2.57; Ni -0.45 -1.78 -2.64; Si -1.60 -0.04 3.03"}, "the highest saddle, in r²SCAN": {"on a hop in which": "an atom of Ni moves 1.13 Å and the guest moves 1.13 Å", "guest's nearest atoms' distances, Å": {"Ni": [2.25, 2.27, 2.38, 2.78, 2.8, 2.81, 2.82, 2.82, 2.84], "Si": [2.29, 2.48, 2.56]}, "guest's Bader charge, e": 0.4, "guest's Bader volume, Å³": 13.3, "guest's moment, μB": 0.0, "relaxation volume, Å³": 27.9, "atoms around the guest (x y z from it, Å)": "Ni 2.03 -0.81 0.52; Ni -0.95 1.58 1.33; Si -1.98 -1.11 -0.26; Ni -0.03 1.54 -1.81; Si 1.19 -0.60 -2.09; Si 1.62 1.21 1.58; Ni -0.59 -2.50 1.06; Ni 0.45 -0.69 2.68; Ni 2.42 1.15 -0.87; Ni -2.44 1.20 -0.73; Ni -0.09 -2.44 -1.40; Ni -1.40 -0.54 -2.42; Ni -2.02 -0.61 2.06; Ni 0.98 2.97 0.26; Si -1.26 3.11 -0.27; Si 1.63 -2.58 1.64"}, "path": {"about": "Energies here are r²SCAN's with the quicker settings, over form A, which is the lowest with the final ones. These hops can be repeated without end, and each round advances the guest by 3.7 Å along [0 1 0] on average.", "forms": {"A": {"energy, eV": 0.0, "form": "The guest is on a site of Ni, 0.11 Å from its centre. Empty or shared site: Ni (3.7 Å from the guest). An atom of Ni (2.7 Å from the guest) lies off the sites, 2.07 Å from an atom of Si. An atom of Ni (4.7 Å from the guest) lies off the sites, 2.04 Å from an atom of Si."}, "B": {"energy, eV": 0.36, "form": "The guest is on a site of Ni, 0.15 Å from its centre. Empty or shared sites: Ni (3.6 Å from the guest), Ni (4.5 Å from the guest). An atom of Ni (3.6 Å from the guest) lies off the sites, 2.08 Å from an atom of Si. An atom of Ni (3.8 Å from the guest) lies off the sites, 2.13 Å from an atom of Ni. An atom of Ni (4.8 Å from the guest) lies off the sites, 2.14 Å from an atom of Si."}, "C": {"energy, eV": 0.07, "form": "The guest is on a site of Ni, 0.18 Å from its centre. Empty or shared site: Ni (3.3 Å from the guest). An atom of Ni (2.7 Å from the guest) lies off the sites, 2.07 Å from an atom of Si. An atom of Ni (3.9 Å from the guest) lies off the sites, 2.05 Å from an atom of Si."}, "D": {"energy, eV": 0.37, "form": "The guest is on a site of Ni, 0.06 Å from its centre. Empty or shared sites: Ni (2.5 Å from the guest), Ni (2.6 Å from the guest). An atom of Ni (2.7 Å from the guest) lies off the sites, 2.17 Å from an atom of Ni. An atom of Ni (2.7 Å from the guest) lies off the sites, 2.12 Å from an atom of Si. An atom of Ni (2.9 Å from the guest) lies off the sites, 2.08 Å from an atom of Si."}, "E": {"energy, eV": 1.91, "form": "The guest lies off the sites, 1.5 Å from the nearest. Empty or shared sites: Si (1.5 Å from the guest), Ni (1.5 Å from the guest), Ni (1.5 Å from the guest). An atom of Si (2.3 Å from the guest) lies off the sites, 2.12 Å from an atom of Ni. An atom of Ni (2.3 Å from the guest) lies off the sites, 2.19 Å from an atom of Si. An atom of Ni (2.3 Å from the guest) lies off the sites, 2.13 Å from an atom of Si."}, "F": {"energy, eV": 1.19, "form": "The guest is on a site of Ni, 0.6 Å from its centre. Empty or shared site: Ni (3.2 Å from the guest). An atom of Ni (2.3 Å from the guest) lies off the sites, 2.07 Å from an atom of Si. An atom of Ni (3.9 Å from the guest) lies off the sites, 2.15 Å from an atom of Ni."}}, "hops": [{"from": "A", "to": "B", "in which": "an atom of Ni moves 1.59 Å and an atom of Ni moves 1.25 Å", "top, eV": 0.4}, {"from": "B", "to": "C", "in which": "an atom of Ni moves 1.83 Å, an atom of Ni moves 1.28 Å and an atom of Ni moves 1.06 Å", "top, eV": 0.48}, {"from": "C", "to": "D", "in which": "an atom of Ni moves 1.22 Å and an atom of Ni moves 1.21 Å", "top, eV": 0.49}, {"from": "D", "to": "C", "in which": "an atom of Ni moves 1.22 Å and an atom of Ni moves 1.21 Å", "top, eV": 0.49}, {"from": "C", "to": "E", "in which": "an atom of Ni moves 2.53 Å, the guest moves 1.78 Å and an atom of Ni moves 1.16 Å", "top, eV": 2.0}, {"from": "E", "to": "F", "in which": "an atom of Ni moves 1.13 Å and the guest moves 1.13 Å", "top, eV": 2.05}, {"from": "F", "to": "E", "in which": "an atom of Ni moves 1.13 Å and the guest moves 1.13 Å", "top, eV": 2.05}, {"from": "E", "to": "C", "in which": "an atom of Ni moves 2.53 Å, the guest moves 1.78 Å and an atom of Ni moves 1.16 Å", "top, eV": 2.0}, {"from": "C", "to": "B", "in which": "an atom of Ni moves 1.83 Å, an atom of Ni moves 1.28 Å and an atom of Ni moves 1.06 Å", "top, eV": 0.48}, {"from": "B", "to": "A", "in which": "an atom of Ni moves 1.59 Å and an atom of Ni moves 1.25 Å", "top, eV": 0.4}]}, "notes_on_the_results": {"doubts": ["With the highest saddle the whole cell distorts (its far half by 0.10 Å), so that energy may depend much on the cell's size."]}, "run_times": ["r²SCAN relaxation of the perfect supercell, in our DFT code (96 atoms): 31 s on 16 vCPUs (AMD EPYC).", "r²SCAN single points at the full cutoff, on the fine mesh with a search for lower electronic states, and on the coarse mesh, in our DFT code, 8 runs (96 to 97 atoms): 29 to 46 s each on one H100.", "single points in PBEsol, RPBE, optB86b-vdW, in our DFT code, 2 runs (96 to 97 atoms): 16 to 55 s each on one H100.", "relaxations of a reference crystal or molecule in each functional, in our DFT code, 8 runs (1 to 12 atoms): 6 to 52 s each on 8 vCPUs (AMD EPYC).", "a search for forms and paths with the learned potential PET-OMat-S 1.0, which only proposes structures (97 atoms): 3,465 s on 8 vCPUs (AMD EPYC).", "a stretch of the search for the lowest path, which is many r²SCAN relaxations and elastic bands, in our DFT code (97 atoms): 697 s on one H100."]}